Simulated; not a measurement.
{"property": "structure and energy of a dislocation's core", "host": "GaSb", "host_structure": "zinc-blende", "dislocation": "30° Shockley partial", "burgers_vector": "1/6⟨112⟩, 2.50 Å long", "line": "⟨110⟩", "glide_plane": "{111}", "form": "Ga core: glide set, with its core atoms paired along the line; Sb core: glide set, unreconstructed", "series": "The 30° Shockley partial by host and by form, and the dislocations of GaSb.", "cell": "A periodic cell of 288 atoms, 8.7 Å long along the line, has two straight dislocations of opposite sign, joined by a ribbon of intrinsic stacking fault. Each lies 21 Å from the nearest other, and the cell was strained to cancel its mean stress, except along the line. The two cores are chemically unlike, and can carry opposite charges, which shifts each one's electrostatic potential.", "method": "Plane-wave PAW DFT, at 0 K, with no vibrations or spin–orbit coupling. Every run has a cutoff of 330 eV (the middle of its fade, and below the program's default for many elements), with the DFT code's larger frozen core for Sb, and Gaussian smearing of 0.01 eV. r²SCAN relaxed the structures, at its own lattice. The values in HSE06 and a dielectric-dependent r²SCAN hybrid (6.4% exact exchange, which is 1/ε∞ in r²SCAN) are single points on those. Each supercell's energy follows the DFT code's search for lower electronic states, magnetic ones included. Forces are under 0.005 eV/Å on a 1×1×2 k-mesh that is shifted by a quarter step. The final energies and bands are on Γ-centred meshes, of 1×1×6 in r²SCAN, and 1×1×4 in HSE06 and the dielectric-dependent r²SCAN hybrid.", "search": "Classical potentials, fitted to other crystals of this sort or to this one, relaxed 693 starts from elasticity, some after heating. DFT relaxed 3 of their low or well-known forms. The learned potential PET-MAD then relaxed 320 random leaps from the lowest, and DFT relaxed 1 of its other forms. Only neutral, stoichiometric cells of this period were tried.", "definition": "Energies are for each Å of one dislocation, as the mean of the two. The excess is over the same atoms in the perfect crystal, and depends on this cell. The core's energy is that less the array's anisotropic elastic energy and the fault's, such that a lone dipole of width d along x has 2 E_core + 2 K ln(d/b) + γd. So it depends on the choice of b as the core's radius. The excess volume is the cell's over the crystal's for the same atoms, at the crystal's length along the line. Forms are compared by the core's energy, with r²SCAN's elastic and fault energies in every method.", "known_errors": "This kind of calculation missed its check against measurements. Only 4 of 11 HSE06 level depths were within a factor of 1.5 (median error 61%), and those of partials in CdTe, ZnSe and GaN, which charge each other in these cells, were 680–850% too deep. r²SCAN matched 9 of 11 imaged forms, no better than guessing, missing AlN's edge and GaN's mixed core. Two spacings in CdTe were 1% and 11% too wide. Energies and bond lengths are unchecked. For the lowest forms of 12 partials and Lomer dislocations, a cell with 1.8 times the atoms changed the core's energy by 0.005 eV/Å (2%) on average, and the array's HSE06 gap by 0.05 eV (5%). Split and metallic cores can change several times as much. In 19 random cases, twice as many leaps from another seed found a lower form twice, by up to 0.015 eV/Å (4%), and once missed the first search's, by 0.07 eV/Å (12%). In 58 tests of r²SCAN, PBEsol and RPBE on small cells, these settings gave forces within 0.5% of those at 600 eV with the default cores.", "doubts": ["Some of these results are doubtful; see the notes after them."], "excess_energy_eV_per_ang": {"r²SCAN": 0.364, "HSE06": 0.376, "dielectric-dependent r²SCAN hybrid": 0.379}, "agreement": "They span 0.015 eV/Å, or 4% of their mean size.", "in_r²SCAN": {"core_energy_eV_per_ang": 0.136, "elastic_energy_eV_per_ang": 0.196, "prefactor_K_eV_per_ang": 0.112, "fault_energy_mJ_per_m2": 41, "excess_volume_ang3_per_ang": 1.9, "crystal": {"lattice_ang": {"a": 6.134}, "stiffness_GPa": {"C11": 87, "C12": 37, "C44": 44}}}, "forms": {"energy_over_r²SCAN's_lowest_form_eV_per_ang": {"glide set, with its core atoms paired along the line": {"r²SCAN": 0.0, "HSE06": 0.0, "dielectric-dependent r²SCAN hybrid": 0.0}, "Ga core: glide set, with its core atoms paired along the line; Sb core: glide set, unreconstructed": {"r²SCAN": 0.044, "HSE06": 0.057, "dielectric-dependent r²SCAN hybrid": 0.049}, "Sb core: shuffle set, without the glide set's core column; Ga core: another bonding, which relaxed from the start 'shuffle set, without the glide set's core column'": {"r²SCAN": 0.288, "HSE06": 0.317, "dielectric-dependent r²SCAN hybrid": 0.304}}, "agreement": "No method puts another form more than 0.005 eV/Å below r²SCAN's lowest.", "caution": "Some of these results are doubtful; see the notes after them.", "notes_on_the_results": {"caution": ["The forms' two cores ended from 21 to 26 Å apart along x. The elastic term makes up for that only roughly: one 60° core of Si differed by 0.06 eV/Å (18%) between 17 and 21 Å."]}}, "Kohn_Sham_levels": {"about": "In eV above the perfect crystal's valence edge, as the potential at the atoms farthest from the cores places it, and at the mesh's k-points. They include the shifts from the array's strain and its fault. Where has_gap is false, bands overlap or are partly filled. bands has up to four filled and four empty ones that reach into the gap (in a magnetic cell each is one spin's), each as its lowest and highest level, its filling, and at its end nearest mid-gap its shares within 2.3 bonds of the Ga core and the Sb core (where an even spread gives 0.11).", "r²SCAN": {"crystal's_gap": 0.42, "highest_filled_level": 0.03, "lowest_empty_level": 0.02, "has_gap": false, "sum_of_the_moments'_sizes_muB": 0.32}, "HSE06": {"crystal's_gap": 0.78, "highest_filled_level": 0.05, "lowest_empty_level": 0.13, "has_gap": false, "bands": [[-0.29, 0.05, 1.0, 0.15, 0.12], [-0.26, 0.13, 0.75, 0.13, 0.12], [-0.25, 0.32, 0.25, 0.19, 0.11]]}, "dielectric-dependent r²SCAN hybrid": {"crystal's_gap": 0.7, "highest_filled_level": 0.05, "lowest_empty_level": 0.18, "has_gap": false}}, "structure_in_r²SCAN": {"about": "z is along the line, and y normal to {111}. The atoms nearest to a core are given as element, x, y and z in Å from its middle, and Löwdin charge in e (less the cell's mean). Atoms count as bonded within 1.2 times the crystal's bond, and like ones that share no unlike neighbour within 1.22 times their covalent radii's sum and 1.4 bonds (1.5 if both lack a neighbour). A core is named after the element of most of its oddly bonded atoms.", "cell_ang": [[23.3, -21.27, 1.17], [21.9, 21.27, -1.15], [0.0, 0.0, 8.67]], "Ga core": {"period_ang": 8.67, "in_8.67_ang_of_line": {"rings_of_3_4_5_or_7_atoms": {"5": 3}, "atoms_without_their_four_usual_neighbours": {"Ga bonded to 1 Ga and 3 Sb": 2}}, "shortest_and_longest_bonds_ang": {"Ga–Sb": [2.61, 2.76], "Ga–Ga": [2.52, 2.52]}, "least_and_greatest_bond_angle_deg": [87, 130], "least_and_greatest_Voronoi_volume_percent_over_the_crystal's": [-5.3, 9.7], "electron's_potential_energy_around_it_over_the_far_atoms'_eV": 0.06, "atoms": ["Ga 0.16 0.62 2.56 -0.22", "Ga 0.24 0.62 5.07 -0.22", "Sb -1.91 -0.46 6.31 0.19", "Sb -2.13 -0.52 2.03 0.21", "Sb 2.29 -0.48 1.32 0.19", "Sb 2.52 -0.55 5.61 0.20", "Sb 0.19 3.12 5.96 0.22", "Sb 0.15 3.13 1.71 0.22", "Ga -3.25 0.40 8.45 -0.20", "Ga -3.37 0.33 4.21 -0.21", "Ga -1.74 -3.09 6.77 -0.20", "Ga -1.77 -3.13 2.45 -0.20", "Ga 3.63 0.39 7.85 -0.19", "Ga 3.77 0.30 3.43 -0.21", "Ga 2.15 -3.13 0.85 -0.20", "Ga 2.19 -3.17 5.17 -0.20", "Sb -0.40 -3.96 0.35 0.20", "Sb -0.38 -3.96 4.69 0.20", "Ga -1.04 3.93 8.18 -0.21", "Ga -1.06 4.09 3.87 -0.23", "Sb -3.47 3.02 4.04 0.22", "Sb -3.51 3.04 8.36 0.22", "Ga 2.64 3.96 1.51 -0.22", "Ga 2.66 3.97 5.80 -0.22", "Sb 3.86 2.99 3.62 0.21", "Sb 3.83 3.05 7.97 0.22"]}, "Sb core": {"period_ang": 4.34, "in_8.67_ang_of_line": {"rings_of_3_4_5_or_7_atoms": {}, "atoms_without_their_four_usual_neighbours": {"Sb bonded to 3 Ga": 2}}, "shortest_and_longest_bonds_ang": {"Ga–Sb": [2.6, 2.75]}, "least_and_greatest_bond_angle_deg": [86, 128], "least_and_greatest_Voronoi_volume_percent_over_the_crystal's": [-2.6, 15.4], "electron's_potential_energy_around_it_over_the_far_atoms'_eV": 0.01, "atoms": ["Sb 0.24 -0.44 8.66 0.12", "Sb 0.24 -0.44 4.34 0.12", "Ga -1.89 0.62 1.09 -0.21", "Ga -1.90 0.62 5.43 -0.21", "Ga 2.62 0.61 4.40 -0.22", "Ga 2.62 0.61 0.06 -0.22", "Ga 0.36 -2.98 0.52 -0.23", "Ga 0.36 -2.99 4.86 -0.23", "Sb -3.25 -0.23 3.20 0.21", "Sb -3.25 -0.23 7.55 0.21", "Sb -1.60 3.27 1.39 0.21", "Sb -1.60 3.27 5.73 0.21", "Sb 3.90 -0.27 2.25 0.24", "Sb 3.91 -0.27 6.59 0.24", "Sb 2.33 3.23 3.96 0.21", "Sb 2.33 3.23 8.30 0.21", "Ga 0.98 4.08 6.06 -0.20", "Ga 0.98 4.08 1.72 -0.20", "Sb 1.60 -3.89 2.66 0.23", "Sb 1.60 -3.89 7.00 0.23", "Sb -2.13 -3.84 0.76 0.22", "Sb -2.13 -3.84 5.10 0.22", "Ga -3.33 -2.90 2.97 -0.22", "Ga -3.33 -2.90 7.30 -0.22", "Ga 4.04 -2.92 2.44 -0.22", "Ga 4.04 -2.92 6.77 -0.22"]}}, "notes_on_the_results": {"doubts": ["In r²SCAN this cell has little or no gap, so its energy and structure may depend on the few k-points along the line, and a hybrid's gap or moments there can be false.", "The DFT code warned of uneven_filling in the dielectric-dependent r²SCAN hybrid."]}, "run_times": ["r²SCAN relaxations of a clean dipole's atoms and cell, in the DFT code (288 atoms): 70 s on one H100.", "r²SCAN band edges of a clean dipole, in the DFT code, 2 runs (288 atoms): 97 to 206 s each on 16 vCPUs (AMD EPYC).", "r²SCAN band edges of a clean dipole, in the DFT code (288 atoms): 58 s on one H200.", "r²SCAN single point of a clean dipole, with a search for lower electronic states, in the DFT code (288 atoms): 58 s on one H200.", "HSE06 single point of a clean dipole, with a search for lower electronic states, in the DFT code (288 atoms): 58 s on one H100.", "dielectric-dependent r²SCAN hybrid single point of a clean dipole, with a search for lower electronic states, in the DFT code (288 atoms): 77 s on one H100.", "r²SCAN relaxations of the stacking fault alone, in the DFT code (12 atoms): 112 s on 8 vCPUs (AMD EPYC).", "a search for other forms of the cores, with the learned potential PET-MAD, 2 runs (288 atoms): 383 to 471 s each on 16 vCPUs (AMD EPYC, Intel Xeon).", "r²SCAN single point of the perfect supercell, with a search for lower electronic states, in the DFT code (288 atoms): 39 s on one H100.", "HSE06 single point of the perfect supercell, with a search for lower electronic states, in the DFT code (288 atoms): 43 s on one H200.", "dielectric-dependent r²SCAN hybrid single point of the perfect supercell, with a search for lower electronic states, in the DFT code (288 atoms): 51 s on one H200.", "r²SCAN relaxations of a clean dipole's atoms and cell, in the DFT code (288 atoms): 48 s on one H200."]}